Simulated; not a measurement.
{"material": "amorphous La₄₆Si₃₀Al₂₄ oxide", "family": "silicate, aluminate and oxynitride glasses", "design": {"Al": 24, "Mg": 0, "Sr": 0, "La": 46, "Y": 0, "Sc": 0, "Ta": 0, "Ti": 0, "nitrogen": 0}, "nominal_atomic_percent": {"La": 17.36, "Si": 11.32, "Al": 9.06, "O": 62.26}, "method": "One small cell of this glass, which a learned potential quenched from the melt. r²SCAN in the DFT code relaxed the atoms without spin, in a cell whose volume the potential had set, and HSE06 was run on the result. A gap lies between a cell's highest filled and lowest empty levels at Γ, so tail and defect states count. The formation energy is from the elements' crystals and O₂ and N₂ molecules, with no correction. The quench is many orders of magnitude faster than any real melt's, and the glass has no hydrogen or pores, so a deposited film may be denser or lighter. This composition may crystallise or unmix when it is really melted.", "check_against_measurements": "None of these values has been checked against measurements.", "atoms_in_the_cell": {"Al": 8, "La": 14, "O": 51, "Si": 9}, "shows_crystalline_order": false, "formation_energy_ev_per_atom": -3.36, "r2scan_gap_ev": 4.412, "hse06_gap_ev": 5.511, "relaxation": {"converged": true, "steps": 8, "energy_change_ev": -0.1, "largest_force_left_ev_per_angstrom": 0.032}, "structure_from_the_learned_potential": {"cubic_cell_side_angstrom": 10.596, "positions_angstrom": {"Al": [[3.122, 5.904, 1.823], [1.471, 8.832, 0.826], [8.261, 2.351, 0.137], [3.511, 7.526, 10.101], [5.285, 1.356, 7.513], [3.458, 0.682, 4.948], [9.151, 1.992, 3.59], [5.252, 1.331, 10.577]], "La": [[6.144, 4.309, 9.143], [6.398, 9.038, 8.987], [0.277, 4.064, 9.239], [2.478, 8.124, 4.321], [4.739, 9.394, 1.821], [3.999, 4.083, 5.581], [10.342, 8.147, 7.287], [8.506, 9.968, 1.561], [6.092, 2.517, 2.865], [6.59, 9.517, 5.217], [2.501, 10.584, 8.278], [8.461, 1.904, 6.92], [1.956, 1.422, 2.221], [6.326, 6.34, 3.001]], "O": [[0.187, 8.69, 4.88], [2.489, 4.446, 9.034], [7.615, 4.468, 2.334], [6.7, 0.37, 7.147], [10.001, 0.158, 6.279], [7.555, 1.254, 4.367], [6.751, 5.98, 7.702], [3.727, 6.829, 8.541], [8.11, 3.051, 8.974], [4.095, 7.003, 2.814], [0.295, 2.942, 3.203], [0.762, 1.604, 9.012], [8.926, 3.39, 4.886], [8.511, 6.238, 0.696], [8.387, 8.502, 10.049], [8.966, 5.898, 6.142], [3.615, 2.166, 4.06], [6.761, 6.976, 5.14], [4.015, 4.862, 0.7], [4.36, 9.893, 4.337], [1.935, 3.148, 0.635], [10.423, 8.117, 0.933], [4.285, 1.137, 1.478], [10.125, 0.437, 3.593], [5.654, 3.049, 7.207], [6.402, 10.497, 0.431], [2.264, 9.373, 2.323], [6.866, 8.838, 2.882], [9.392, 3.745, 0.518], [4.844, 0.482, 9.006], [2.328, 8.491, 6.957], [0.214, 9.717, 8.847], [1.775, 0.157, 4.906], [9.019, 0.817, 10.104], [4.97, 8.589, 6.993], [10.213, 3.737, 7.053], [4.261, 2.736, 9.808], [2.731, 9.144, 10.114], [5.138, 7.82, 0.085], [3.579, 6.479, 5.876], [8.452, 1.777, 1.943], [2.163, 5.03, 3.004], [2.311, 7.023, 0.729], [7.993, 8.213, 6.991], [5.396, 4.411, 3.985], [6.502, 2.59, 0.386], [10.166, 5.373, 2.487], [0.497, 5.0, 4.909], [10.17, 6.608, 9.22], [0.652, 0.014, 0.638], [3.807, 1.119, 6.594]], "Si": [[7.54, 6.692, 6.516], [9.768, 4.515, 5.728], [8.933, 4.903, 1.547], [9.441, 7.347, 10.472], [10.559, 0.422, 9.792], [3.149, 3.781, 10.361], [0.175, 10.33, 4.919], [3.712, 7.553, 7.105], [0.665, 4.523, 3.339]]}}, "structure_relaxed_by_dft": {"cubic_cell_side_angstrom": 10.596, "positions_angstrom": {"Al": [[3.124, 5.894, 1.814], [1.463, 8.835, 0.816], [8.275, 2.345, 0.149], [3.482, 7.511, 10.066], [5.309, 1.351, 7.537], [3.47, 0.708, 4.964], [9.133, 1.986, 3.593], [5.258, 1.334, 10.591]], "La": [[6.171, 4.306, 9.172], [6.411, 9.037, 8.989], [0.294, 4.1, 9.256], [2.486, 8.158, 4.297], [4.74, 9.366, 1.784], [4.047, 4.125, 5.618], [10.365, 8.169, 7.266], [8.499, 9.945, 1.587], [6.063, 2.491, 2.873], [6.578, 9.535, 5.206], [2.511, 0.013, 8.294], [8.521, 1.883, 6.972], [1.962, 1.414, 2.217], [6.349, 6.356, 3.014]], "O": [[0.207, 8.694, 4.845], [2.501, 4.411, 9.036], [7.628, 4.466, 2.372], [6.733, 0.381, 7.159], [10.048, 0.115, 6.292], [7.536, 1.224, 4.347], [6.719, 5.976, 7.684], [3.613, 6.825, 8.5], [8.128, 3.046, 8.984], [4.107, 6.993, 2.793], [0.283, 2.943, 3.193], [0.71, 1.609, 8.988], [8.933, 3.344, 4.913], [8.501, 6.246, 0.725], [8.375, 8.493, 10.104], [8.92, 5.878, 6.092], [3.667, 2.201, 4.097], [6.72, 7.018, 5.15], [4.017, 4.848, 0.695], [4.369, 9.93, 4.315], [1.951, 3.125, 0.626], [10.427, 8.106, 0.951], [4.275, 1.141, 1.484], [10.099, 0.434, 3.615], [5.668, 3.048, 7.243], [6.4, 10.476, 0.468], [2.265, 9.399, 2.302], [6.856, 8.819, 2.891], [9.393, 3.747, 0.523], [4.867, 0.47, 9.027], [2.302, 8.535, 6.905], [0.19, 9.709, 8.85], [1.785, 0.18, 4.873], [8.989, 0.804, 10.079], [4.93, 8.624, 7.042], [10.212, 3.784, 7.07], [4.282, 2.725, 9.809], [2.72, 9.142, 10.103], [5.125, 7.815, 0.005], [3.587, 6.529, 5.846], [8.454, 1.759, 1.939], [2.159, 5.009, 2.99], [2.313, 7.017, 0.723], [8.018, 8.19, 6.996], [5.433, 4.417, 4.025], [6.516, 2.578, 0.386], [10.183, 5.379, 2.458], [0.469, 5.001, 4.887], [10.167, 6.609, 9.238], [0.645, 0.026, 0.613], [3.836, 1.092, 6.617]], "Si": [[7.521, 6.693, 6.51], [9.752, 4.506, 5.722], [8.931, 4.895, 1.55], [9.445, 7.347, 10.487], [10.534, 0.426, 9.781], [3.165, 3.755, 10.355], [0.195, 10.327, 4.91], [3.679, 7.584, 7.09], [0.661, 4.519, 3.323]]}}, "run_times": ["a learned potential's quench at 7 K/ps in LAMMPS, 4 melts to a run, 4 runs (400 to 403 atoms): 3,767 to 4,272 s each on 4 vCPUs (AMD EPYC).", "a learned potential's quench of 6 small cells in LAMMPS (82 atoms): 249 s on 4 vCPUs (AMD EPYC).", "r²SCAN relaxation, 6 runs (77 to 82 atoms): 39 to 71 s each on 16 vCPUs (AMD EPYC, Intel Xeon).", "r²SCAN single point, 6 runs (77 to 82 atoms): 8 to 17 s each on 16 vCPUs (AMD EPYC, Intel Xeon).", "HSE06 single point, 6 runs (77 to 82 atoms): 15 to 27 s each on 16 vCPUs (AMD EPYC, Intel Xeon)."]}